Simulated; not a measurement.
{"series": "Adsorption of the methylchlorosilanes on bare monoclinic HfO₂(-111)", "what_changes": "the number of Cl", "about": "These values are gathered from the members' own records, and the series may have further members that aren't given here. A pair of members is compared in the methods that have both. The methods disagree on it if two put it in opposite orders, each by more than any stated margin, and it's otherwise too close to tell if one is within that margin. Signs are counted likewise. A percentage is null where the mean size is within the margin. Agreement between methods doesn't show that they're right.", "quantities": [{"quantity": "adsorption energy, in eV", "methods_and_checks": ["Plane-wave PAW DFT, with one adsorbate in a periodic slab's cell. A learned potential proposed the poses, r²SCAN+rVV10 relaxed the best, and the other functionals took its lowest structure, which they relaxed again on metals and left as it was elsewhere, so another form may be lower in them. Each value is for the lowest structure found in which the adsorbate stays whole, counted from the clean slab and the free adsorbate, and is negative for binding. A member that reacted in every start, or in effect in its lowest structure, is missing. Reactions weren't searched for and no barrier was calculated, so a member with no remark on a lower product may be only metastable too. Members can also differ in their cell, as each one's coverage shows, and unlike surfaces in their slab's thickness and in how fully they're ended."], "members": [{"member": "SiMe4", "note": "0.8 per nm²; H partly bonded to the surface's Hf at 2.59 Å; its class is unchecked against measurements", "r²SCAN+rVV10": -0.7, "rev-vdW-DF2": -0.51, "RPBE-D3": -0.56, "HSE06-D3": -0.82, "ωB97M-V": -0.75}, {"member": "SiMe3Cl", "note": "0.8 per nm²; Cl bonded to the surface's Hf at 2.95 Å; the search also met a lower product of a reaction, at -2.52 eV in r²SCAN+rVV10; its class is unchecked against measurements", "r²SCAN+rVV10": -0.87, "rev-vdW-DF2": -0.68, "RPBE-D3": -0.63, "HSE06-D3": -1.0, "ωB97M-V": -0.92}, {"member": "SiMe2Cl2", "note": "0.8 per nm²; Cl bonded to the surface's Hf at 2.94 Å; the search also met a lower product of a reaction, at -2.85 eV in r²SCAN+rVV10; its class is unchecked against measurements", "r²SCAN+rVV10": -0.9, "rev-vdW-DF2": -0.68, "RPBE-D3": -0.61, "HSE06-D3": -1.02, "ωB97M-V": -0.97}, {"member": "SiMeCl3", "note": "0.8 per nm²; Cl bonded to the surface's Hf at 2.64 Å; the search also met a lower product of a reaction, at -3.00 eV in r²SCAN+rVV10; its class is unchecked against measurements", "r²SCAN+rVV10": -1.56, "rev-vdW-DF2": -1.23, "RPBE-D3": -0.97, "HSE06-D3": -1.79, "ωB97M-V": -1.67}, {"member": "SiCl4", "note": "0.8 per nm²; Cl bonded to the surface's Hf at 2.66 Å; the search also met a lower product of a reaction, at -2.96 eV in r²SCAN+rVV10; its class is unchecked against measurements", "r²SCAN+rVV10": -1.8, "rev-vdW-DF2": -1.46, "RPBE-D3": -1.17, "HSE06-D3": -2.06, "ωB97M-V": -1.92}], "agreement": {"margin": 0.05, "all methods": {"on_each_member's_sign": {"agree": 5, "disagree": 0}, "on_each_pair's_order": {"agree": 8, "disagree": 0, "too_close_to_tell": 2}}, "rev-vdW-DF2 against r²SCAN+rVV10": {"on_each_member's_sign": {"agree": 5, "disagree": 0}, "on_each_pair's_order": {"agree": 9, "disagree": 0, "too_close_to_tell": 1}, "mean_difference": 0.254, "mean_absolute_difference_as_percent_of_the_mean_size": 21.8, "mean_absolute_difference_in_changes_between_members_as_percent_of_their_mean_size": 15.2}, "RPBE-D3 against r²SCAN+rVV10": {"on_each_member's_sign": {"agree": 5, "disagree": 0}, "on_each_pair's_order": {"agree": 8, "disagree": 0, "too_close_to_tell": 2}, "mean_difference": 0.378, "mean_absolute_difference_as_percent_of_the_mean_size": 32.4, "mean_absolute_difference_in_changes_between_members_as_percent_of_their_mean_size": 46.0}, "HSE06-D3 against r²SCAN+rVV10": {"on_each_member's_sign": {"agree": 5, "disagree": 0}, "on_each_pair's_order": {"agree": 9, "disagree": 0, "too_close_to_tell": 1}, "mean_difference": -0.172, "mean_absolute_difference_as_percent_of_the_mean_size": 14.8, "mean_absolute_difference_in_changes_between_members_as_percent_of_their_mean_size": 13.5}, "ωB97M-V against r²SCAN+rVV10": {"on_each_member's_sign": {"agree": 5, "disagree": 0}, "on_each_pair's_order": {"agree": 9, "disagree": 0, "too_close_to_tell": 1}, "mean_difference": -0.08, "mean_absolute_difference_as_percent_of_the_mean_size": 6.9, "mean_absolute_difference_in_changes_between_members_as_percent_of_their_mean_size": 6.9}}}]}